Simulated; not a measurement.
{"formula": "Ba2AgAl3", "space_group": "Cm", "property": "Bader charges", "method": {"name": "r²SCAN, with Bader's analysis of the density", "program": "our DFT code", "known_error": "In our tests on over 100 crystals, our DFT code's and VASP's mean charges of an element differed by 0.01 e in the median, and by about 0.3 e at most, in perchlorates, where our DFT code's match a calculation with all the electrons."}, "notes": ["Sites are numbered by element in the order of the structure's list, and are given only where an element's atoms differ by 0.05 e or more.", "A Bader charge is not an oxidation state: in a salt it's usually smaller, and in an alloy it also counts how the atoms share the space.", "Our own script averages the atoms' charges, and gives any maximum of the density on a bond between two like atoms of a non-metal or metalloid to those atoms.", "Electrons between the atoms, as in an electride, count as an atom's unless the density has a maximum there."], "caution": "The crystal's structure or ground state is in some doubt; see the notes after the results.", "structure": {"cell": {"a": 11.986, "b": 4.542, "c": 8.205, "beta": 128.13}, "sites": [["Ba", "2a", 0, 0, 0], ["Ba", "2a", 0.1243, 0, 0.6773], ["Ag", "2a", 0.3363, 0, 0.4795], ["Al", "2a", 0.4262, 0, 0.2532], ["Al", "2a", 0.7088, 0, 0.4307], ["Al", "2a", 0.7824, 0, 0.1723]], "relaxed_in": "r²SCAN", "starting_structure": "a guess, made by putting other elements into a known structure and scaling its cell"}, "values": {"mean_charges_e": {"Ba": 1.15, "Ag": -1.34, "Al": -0.32}, "charges_of_unlike_sites_e": {"Al1": -0.43, "Al2": 0.02, "Al3": -0.54}, "mean_basin_volumes_Å3": {"Ba": 30.8, "Ag": 33.3, "Al": 26.9}}, "ground_state": {"method": "r²SCAN", "program": "our DFT code", "energy_above_hull_meV_per_atom": 46, "magnetic_order": "none"}, "notes_on_the_results": {"notes": ["The remaining notes are on the crystal's structure and ground state.", "The crystal's relaxation moved far from the starting structure."]}, "run_times": {"this_property": ["Our DFT code, r²SCAN single point with Bader charges (6 atoms, 576 k-points): 32 s on 4 vCPUs (AMD EPYC)."]}}